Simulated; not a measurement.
{"formula": "La5Al2As", "space_group": "I4/mcm", "property": "a calculation that gave no result", "of": {"calculation": "the spins' linear response", "settings": {"transition": "Curie", "functional": "r2SCAN"}}, "method": {"name": "the spins' linear response, for the crystal as relaxed in r²SCAN", "program": "dft"}, "caution": "The crystal's structure or ground state is in some doubt; see the notes after the results.", "structure": {"cell": {"a": 8.584, "c": 12.818}, "sites": [["La", "4c", 0, 0, 0], ["La", "16l", 0.172, 0.672, 0.1542], ["Al", "8h", 0.3809, 0.8809, 0], ["As", "4a", 0, 0, 0.25]], "relaxed_in": "r²SCAN", "starting_structure": "a guess, made by putting other elements into a known structure and scaling its cell"}, "ground_state": {"method": "r²SCAN", "program": "dft", "energy_above_hull_meV_per_atom": 76, "magnetic_order": "ferromagnetic", "kind_of_order_is_decided_in_this_method": false}, "notes_on_the_results": {"notes": ["The calculation in r²SCAN gave no ordering temperature. The response couldn't be completed, as happens where a moment dies on the finer mesh or the state is unstable, so there are no values.", "The remaining notes are on the crystal's structure and ground state.", "The magnetic order is undecided, since the lowest states are too close to rank with confidence. DFT often gives a metal weak moments that the real one lacks, so this one's may not be real."]}, "run_times": {"this_calculation": ["r²SCAN single point (16 atoms, 75 k-points, spin-polarised, light settings): 26 s on 4 vCPUs (AMD EPYC).", "r²SCAN single point with exchange couplings, stopped by an error (16 atoms, 6×6×6 k-mesh, spin-polarised): 1.7 min on 16 vCPUs (AMD EPYC).", "Together these used 29 vCPU-minutes."]}}